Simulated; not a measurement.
{"reaction": "Al(CH3CH(CH3)O)(CH3)(NH2) + NH3 → Al(CH3CH(CH3)O)(NH2)2 + CH4", "what": "Protolysis in the gas: the NH2 of NH3 takes the place of CH3 on Al, and that leaves with its H.", "abbreviations": {"CH3CH(CH3)O": "isopropoxide"}, "about": "One reaction of two uncharged molecules in the gas. The first is a precursor for atomic layer or chemical vapour deposition, a fragment of one or the product of its earlier exchanges, and the other a co-reactant, etchant, by-product or radical that it may meet. Such reactions run where doses overlap, and are only analogues of those on a surface. The reaction was listed by rule, so the same pair may react faster in another way, and its molecules may never have been made. Each is taken as a monomer, though some, such as BH3 and many of Al's, dimerise. Formulas show which atoms are joined, and no multiple bonds.", "method": {"program": "PySCF 2.15.1, in Gaussian basis sets with density fitting. Elements beyond Kr have scalar-relativistic core potentials, and lighter ones no relativity.", "search": "The learned potential OrbMol-v2 searched each molecule's shapes, conformers and spins. It sought the path from random guesses with the bonds half made, and by drawing the free molecules together, and followed each saddle down on both sides. Isomers of one complex are taken to interconvert freely.", "structures": "The lowest few forms of each molecule and the lowest path's saddles were relaxed in ωB97X-D3(BJ), in def2-TZVP with def2-SVP on C and H. So were that path's intermediates, and the reactants' complex and the deepest one where the potential binds them by over 34 kJ/mol, in one whole spin. That functional also gave the harmonic vibrations (by finite differences), the dipoles, the Mayer bond orders and the Hirshfeld charges, whose free atoms are spherical, spin-restricted Hartree–Fock ones.", "energies": "Single points on those structures in def2-TZVPD, with no counterpoise correction. ωB97M-V is the main method, and each molecule has the spin that is lowest in it. Open shells are unrestricted, and so is a singlet saddle, pair's complex or molecule with a partly filled d shell, where ωB97X-D3(BJ) finds that lower. Those states were tested for stability only in that functional, from which the others start. The d⁰ molecules of Cr, Ru and Os were tested too, unless a doubt says otherwise, but are taken as open shells only where all four functionals prefer that by 8 kJ/mol or more, since exact exchange favours it. Other singlet molecules are restricted and untested. r²SCAN has no exact exchange, and usually puts barriers too low. Spin–orbit coupling is left out, but for the levels of free O, OH and halogen atoms, which are from separate first-order PBE0 runs in our DFT code.", "CCSD(T)": "On restricted Hartree–Fock orbitals with a frozen core, in def2-TZVPP, plus MP2's change on going to def2-QZVPP. It isn't extrapolated to a complete basis. Transition metals' outer s and p shells, and the d shells of Ga to Br and In to I, are correlated in these valence bases with no counterpoise correction, which overbinds their saddles and complexes (by up to 26 kJ/mol, or 39%, in a few tests in MP2).", "thermal_terms": "Ideal gases at 1 bar, of rigid rotors with unscaled harmonic vibrations, each in one conformer. The entropy of modes under about 100 cm⁻¹ is damped by Grimme's formula. All the methods share these terms.", "rates": "Transition-state theory from the free reactants over each saddle, with Eckart's tunnelling. That is in series with their meeting, as hard spheres 5 Å across, and with the products' parting, by detailed balance with such a meeting (or for a single product, with its falling apart at kT/h). They're forward rates, in the limit of high pressure, with any complex in a steady state. An error of 10 kJ/mol changes one eightfold at 300 °C. The shared entropies' error can be tenfold too, and isn't in the spread."}, "known_errors": ["Against measurements on small molecules, ωB97M-V missed three of our five marks. Its reaction enthalpies are off by 7 kJ/mol on average (8%) in 27 cases with no transition metal, which passed, and by 20 (24%) in 14 with one, which missed. Its 16 rates of abstraction are off threefold on average, which passed. Its 12 other rates are off twentyfold, and their changes between like cases by 106%, which missed. The worst are its only two of transition metals: Ti(NMe2)4 with NH3 is ten million times too slow, for no known reason, and Fe(CO)4 with H2, which changes spin, 20,000 times too fast. Its 20 activation energies are off by 7 kJ/mol (42%), which missed. In that order CCSD(T), which lacks that Ti case, is off by 6%, 16%, elevenfold, eightfold and 21%. Four more cases have no calculated rate. Nearly all the rates are of silanes and germanes, and none is of Mo, W, Ru, Rh or Ir, nor of an exchange between centres, a silylation, an addition to an oxo or a transfer of O.", "In 47 random cases with a rate, most of them small, a separate search from other random starts gave one over ten times higher in 1 (2%), by 300,000 times, and over ten times lower in 2.", "DFT refines only the potential's lowest saddle for a stage, unless that fails. "], "molecules": {"Al(CH3CH(CH3)O)(CH3)(NH2)": {"spin": "singlet", "reacting_bonds": ["Al–C 1.94 Å, order 1.11"], "charges_e": ["Al +0.60"], "dipole_D": 1.42, "symmetry_number": 1}, "NH3": {"spin": "singlet", "reacting_bonds": ["H–N 1.01 Å, order 1.00"], "dipole_D": 1.7, "symmetry_number": 3}, "Al(CH3CH(CH3)O)(NH2)2": {"spin": "singlet", "reacting_bonds": ["Al–N 1.77 Å, order 1.20"], "charges_e": ["Al +0.62"], "dipole_D": 1.15, "symmetry_number": 1}, "CH4": {"spin": "singlet", "reacting_bonds": ["H–C 1.10 Å, order 1.00"], "dipole_D": 0.0, "symmetry_number": 12}}, "reaction_enthalpy_at_298_K_kJ_mol": {"ωB97M-V": -82.4, "PW6B95-D3(BJ)": -83.7, "PBE0-D3(BJ)": -79.0, "r²SCAN-D4": -85.3, "CCSD(T)": -84.6, "range": "6.3 kJ/mol, 8% of their mean size", "signs": "agree"}, "of_which_zero_point_kJ_mol": 0.3, "reaction_entropy_at_298_K_J_mol_K": -11.3, "ωB97M-V_reaction_free_energy_at_1_bar_kJ_mol": {"100 °C": -78.5, "200 °C": -77.9, "300 °C": -77.3, "400 °C": -76.8}, "paths": [{"whole_spin": "singlet", "tries": 224, "path": "The lowest found. A lower one may exist.", "stages": [{"saddle_between": "the reactants' complex and the products' complex, by descents on the potential, whose saddle is like this one", "imaginary_mode_cm-1": "1489i", "enthalpy_over_the_free_reactants_at_298_K_kJ_mol": {"ωB97M-V": 38.8, "PW6B95-D3(BJ)": 37.5, "PBE0-D3(BJ)": 25.5, "r²SCAN-D4": 18.5, "CCSD(T)": 42.3, "range": "23.8 kJ/mol, 73% of their mean size", "signs": "agree"}, "of_which_zero_point_kJ_mol": -3.4, "entropy_at_298_K_J_mol_K": -150.6, "parting": ["Al–C 2.17 Å, order 0.62", "H–N 1.34 Å, order 0.39"], "forming": ["Al–N 1.90 Å, order 0.74", "H–C 1.43 Å, order 0.43"], "other_bonds_between_the_two": ["Al–H 1.80 Å, order 0.18"], "charge_on_the_first_reactants_atoms_e": -0.04, "structure_Å": "Al 0.00 0.00 0.00; C -1.55 -1.15 -0.98; H -2.30 -0.89 -1.74; H -1.95 -1.97 -0.36; H -0.70 -1.56 -1.56; C 3.36 0.57 -0.84; H 3.41 1.54 -0.32; H 4.30 0.41 -1.38; H 3.26 -0.23 -0.08; C 2.16 0.53 -1.79; H 2.32 1.31 -2.56; C 2.04 -0.81 -2.50; H 1.17 -0.81 -3.18; H 2.94 -1.04 -3.09; H 1.90 -1.62 -1.76; O 0.97 0.86 -1.11; N 0.69 -1.11 1.22; H 1.60 -1.00 1.64; H 0.19 -1.87 1.66; N -1.45 1.14 0.46; H -1.82 1.18 1.40; H -1.78 0.07 -0.28; H -1.52 2.05 0.02"}], "lowest_complexes_found": [{"what": "the reactants' complex", "enthalpy_over_the_free_reactants_at_298_K_kJ_mol": {"ωB97M-V": -93.6, "PW6B95-D3(BJ)": -91.0, "PBE0-D3(BJ)": -95.5, "r²SCAN-D4": -96.6, "range": "5.6 kJ/mol, 6% of their mean size", "signs": "agree"}, "entropy_at_298_K_J_mol_K": -131.9, "parting": ["Al–C 1.96 Å, order 1.08", "H–N 1.01 Å, order 0.96"], "forming": ["Al–N 2.05 Å, order 0.53", "H–C 3.12 Å, order 0.00"], "charge_on_the_first_reactants_atoms_e": -0.31}]}], "rates": {"°C": [100, 200, 300, 400], "log10_rate_constant_cm3_per_molecule_and_s": {"ωB97M-V": [-19.0, -17.9, -17.1, -16.5], "PW6B95-D3(BJ)": [-18.8, -17.8, -17.0, -16.4], "PBE0-D3(BJ)": [-17.2, -16.4, -15.9, -15.4], "r²SCAN-D4": [-16.2, -15.7, -15.3, -14.9], "CCSD(T)": [-19.5, -18.3, -17.4, -16.7], "range": [3.3, 2.6, 2.1, 1.8]}, "ωB97M-V_log10_chance_per_collision": [-9.7, -8.7, -7.9, -7.3], "ωB97M-V_limited_at_300_°C_by": "a saddle", "ωB97M-V_tunnelling_factor_at_the_highest_saddle": [5.0, 2.6, 1.9, 1.6]}, "run_times": ["search over shapes, conformers and spins, with the learned potential OrbMol-v2, 4 runs (4 to 19 atoms): 9 to 61 s each on 4 vCPUs (AMD EPYC, Intel Xeon).", "ωB97X-D3(BJ) relaxations and vibrations, and single points in four functionals, in PySCF, 2 runs (18 to 19 atoms): 725 to 755 s each on 8 vCPUs (AMD EPYC).", "ωB97X-D3(BJ) relaxations and vibrations, and single points in four functionals, in PySCF, 2 runs (4 to 5 atoms): 15 to 16 s each on 4 vCPUs (AMD EPYC).", "search for a reaction's path, with the learned potential OrbMol-v2, 2 runs (23 atoms): 782 to 967 s each on 16 vCPUs (AMD EPYC).", "ωB97X-D3(BJ) saddle search and vibrations, and single points in four functionals, in PySCF (23 atoms): 1,048 s on 8 vCPUs (AMD EPYC).", "ωB97X-D3(BJ) relaxation of a complex, its vibrations, and single points in four functionals, in PySCF (23 atoms): 2,369 s on 8 vCPUs (AMD EPYC).", "CCSD(T) in a triple-zeta basis, and MP2 in that and a quadruple-zeta one, in PySCF (23 atoms): 7,887 s on 32 vCPUs (AMD EPYC).", "CCSD(T) in a triple-zeta basis, and MP2 in that and a quadruple-zeta one, in PySCF, 2 runs (18 to 19 atoms): 2,306 to 2,531 s each on 16 vCPUs (AMD EPYC, Intel Xeon).", "CCSD(T) in a triple-zeta basis, and MP2 in that and a quadruple-zeta one, in PySCF, 2 runs (4 to 5 atoms): 7 to 8 s each on 4 vCPUs (AMD EPYC)."]}